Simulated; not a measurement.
{"formula": "LaAgGa3", "space_group": "I-4m2", "property": "orbital make-up of the electronic states", "method": {"name": "r²SCAN, with Löwdin's projections of the states", "program": "our DFT code", "known_error": "In our tests on 61 crystals, our DFT code and VASP agreed within 0.05 eV on a centre and 1 point on a share nine times in ten, but another choice of orbitals often changes a share by 10 to 60% of itself, and typically moves a centre by 0.1 eV, or by 0.3 for an early metal's d and 0.7 for a metal's p."}, "notes": ["Our DFT code projects the states on free atoms' orbitals, made orthogonal by Löwdin's method, and our own script averages over energy, so counts and shares are approximate.", "A shell's centre is the mean energy of the middle 80% of its filled states, over all its element's atoms, and its marks are the means around their 10% and 90% points. Its count includes its share of the bonds, so a formally empty shell has one too.", "Energies are from the Fermi level, and states are counted down to −12 eV, or −17 for La 5d, Ga 4s and Ga 4p. A shell may have gaps between its marks, so its centre is a mean and needn't be a level. Weight in a distant band can pull a mark far out, and the centre too.", "Densities of states are of both spins, and are converged to about 5%, except beside narrow peaks and in dips. Those at the Fermi level are averaged over about 0.1 eV, so beside a steep edge they take in its tail.", "The rest of the states lies in shells that aren't named, such as most elements' outer s, or in no orbital, as between the atoms. Most metals' empty p shells aren't projected on, so their neighbours' counts and shares take in part of that weight.", "The d shell of La is wide enough to take in part of the neighbours' states, so its weight in the filled states and at the Fermi level can be too high.", "The f shell of La is empty in the free atom, so its count is mixed in from other states, and its weight in the filled states and at the Fermi level depends much on the projection."], "caution": "The crystal's structure or ground state is in some doubt; see the notes after the results.", "values": {"filled_shells": {"La 5d": {"electrons_per_atom": 2.1, "centre_eV": -2.29, "lower_mark_eV": -7.1, "upper_mark_eV": -0.4}, "La 4f": {"electrons_per_atom": 0.2, "centre_eV": -1.66, "lower_mark_eV": -5.2, "upper_mark_eV": -0.2}, "Ag 4d": {"electrons_per_atom": 9.7, "centre_eV": -5.34, "lower_mark_eV": -6.2, "upper_mark_eV": -4.2}, "Ga 4s": {"electrons_per_atom": 1.0, "centre_eV": -6.89, "lower_mark_eV": -9.3, "upper_mark_eV": -2.6}, "Ga 4p": {"electrons_per_atom": 2.2, "centre_eV": -3.11, "lower_mark_eV": -7.5, "upper_mark_eV": -0.8}}, "states_at_the_fermi_level_per_eV_per_atom": 0.27, "mean_states_per_eV_per_atom_in_ranges_from_the_fermi_level": {"−1.5 to 0 eV": 0.46, "−0.3 to 0 eV": 0.3, "0 to 0.3 eV": 0.22, "0 to 1.5 eV": 0.38}, "shares_at_the_fermi_level_percent": {"Ga 4p": 45, "La 5d": 35, "La 4f": 6, "Ga 4s": 4, "Ag 4d": 4, "the rest": 6}, "states_at_the_fermi_level_per_eV_per_atom_of_its_element": {"La 5d": 0.47, "La 4f": 0.079, "Ag 4d": 0.052, "Ga 4s": 0.02, "Ga 4p": 0.2}}, "structure": {"cell": {"a": 4.338, "c": 10.858}, "sites": [["La", "2a", 0, 0, 0], ["Ag", "2c", 0, 0.5, 0.25], ["Ga", "2d", 0, 0.5, 0.75], ["Ga", "4e", 0, 0, 0.3856]], "relaxed_in": "r²SCAN", "starting_structure": "a guess, made by putting other elements into another crystal's structure, and relaxing or resizing it with learned potentials"}, "ground_state": {"method": "r²SCAN", "program": "our DFT code", "energy_above_hull_meV_per_atom": 0, "magnetic_order": "none"}, "notes_on_the_results": {"notes": ["Within 1.5 eV of the Fermi level the density of states, per eV and atom and averaged over about 0.1 eV, is highest (0.77) at −1.20 eV. It stays above half of that from −1.93 to −0.53 eV, which reaches beyond those 1.5 eV. Within 1.5 eV of the Fermi level it is lowest (0.18) at +0.25 eV.", "The remaining notes are on the crystal's structure and ground state.", "Learned potentials relaxed some other structures of this formula and put them higher, and DFT didn't calculate them, so one may still be lower."]}, "run_times": {"this_property": ["Our DFT code, r²SCAN single point with density of states (5 atoms, 9×9×9 k-mesh, 16×16×16 k-mesh for the density of states): 55 s on 4 vCPUs (AMD EPYC)."]}}